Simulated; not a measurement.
{"material": "Im-3m Na(110) on P6₃/mmc InSe(0001)", "family": "metals on semiconductors and insulators", "design": {"substrate": "InSe", "film": "Na", "fit": 1}, "method": "One abrupt interface between two stoichiometric slabs in vacuum, at 0 K, with the film strained to the substrate. Indices are on the axes of each space group's standard setting. Each crystal was relaxed beforehand in r²SCAN+rVV10 in VASP. The learned potential PET-MAD ranked its faces and endings, and with D3 chose the arrangement, and but for magnetic metals and some other magnets set the film's thinning and inner displacements and each slab's far face, which DFT holds as they are. r²SCAN+rVV10 in our DFT code (PAW, 480 eV, dipole correction) relaxed up to 6 Å on each side of the interface, and the same atoms of each slab alone, for up to three pairs of endings. The values are those of the pair with the highest work of separation less the cost of its two cuts, which is the potential's less what the bare slabs gain in DFT. Band edges are those of the unstrained bulk crystals in HSE06, plus any spin–orbit shift from r²SCAN in VASP, lined up by the atoms' potentials in each slab's middle, and followed to the interface along any field there.", "check_against_measurements": {"summary": "The barriers were compared with published measurements on 249 pairs, whatever face was measured and with a pair's two barriers related by its measured gap, and were 0.45 eV off for electrons and 0.53 for holes (root mean square), with the largest misses on wide gaps. Their differences between two substrates under one metal beat predicting none, though for electrons only narrowly without the gaps of over 5 eV, but those between two metals on one substrate didn't: they were 0.44 eV off against 0.38, though 70% of those measured at 0.2 eV or more had the right sign. The works were compared with those of 62 pairs, mostly from liquid drops on ceramics or glass and then raised by 28% (the median by which the solid metals' calculated surface energies exceed their liquids' measured surface tensions), and were 0.76 J/m² too high on average, most of all on nitrides, SiC and diamond, and their differences were worse than predicting none (1.04 against 0.54 J/m²). The dipole is unchecked. Where two metals' barriers were calculated to differ by 0.65 eV or more, the measured difference was typically a third of that, so a ranking of metals is the calculation's, and may not hold in real contacts. The 25 electron barriers that were calculated at 0.6 eV or less, with 1.5 eV or more for holes, were 0.5 eV too low on average. About a fifth of the library was added after this comparison: most of its magnets, ordered alloys and semimetals, every crystal of over 24 atoms, and those with Pr, Nd or a noble gas. Eleven electron barriers with those metals, seven of them Cr's, were then 0.77 eV off, or 0.43 without Cr on BN, which was 2.2 eV too low. Three more were stopped unfinished.", "properties": {"electron barrier": {"bar": "missed, with an error in a change of substrate of 0.63 eV, against a bar of 0.40 and 1.31 for predicting no change", "least_change_taken_as_resolved": "0.65 eV"}, "hole barrier": {"bar": "missed, with an error in a change of substrate of 0.80 eV, against a bar of 0.40 and 1.71 for predicting no change", "least_change_taken_as_resolved": "0.8 eV"}}, "failed": {"a barrier's change between two metals on one substrate": "an error of 0.44 eV, against a bar of 0.40 and 0.38 for predicting no change", "work of separation": "an error in a change of 1.04 J/m², against a bar of 0.45 and 0.54 for predicting no change"}}, "known_limit": "Against measurements of liquid metals on crystals with a gap, this method's works of separation did worse than predicting no change. They are those of ideal, clean faces, and can be many times the measured ones, above all on diamond, SiC and nitrides.", "warnings": ["Nothing tests how far the two crystals would react in time, or whether this interface could be grown. Other faces, endings or oxygen contents can give very different values."], "caution": "Some of these results are doubtful; see the notes after them.", "substrate": {"formula": "InSe", "space_group": "P6_3/mmc", "lattice_lengths_A": [4.026, 4.026, 16.911], "face": "(0001)", "cells_in_the_ending": 1, "outer_planes_before_relaxing": "Se, In at 1.3 Å", "on_the_relaxed_bare_face": "each element's outermost atom lies at a depth of 0.0 Å for Se and 1.3 Å for In", "hse06_gap_eV": 1.12, "r2scan_rvv10_gap_without_spin_orbit_coupling_eV": 0.81, "spin_orbit_coupling_included": true, "bare_ionisation_energy_eV": 5.69, "bare_electron_affinity_eV": 4.57}, "film": {"formula": "Na", "space_group": "Im-3m", "lattice_lengths_A": [4.183, 4.183, 4.183], "face": "(110)", "cells_in_the_ending": 1, "outer_planes_before_relaxing": "Na, Na at 3.0 Å", "note": "The lattice lengths are the unstrained crystal's, and the bare levels the strained film's.", "bare_work_function_eV": 2.95}, "fit": "6 cells of Na(110) on 5 of InSe(0001), with [1-1-1] along [1-100], in 70.2 Å² and 84 atoms; the film is strained by −1.8% and −3.8% in the plane and +2.2% along its normal", "values": {"electron_barrier_eV": -0.4, "hole_barrier_eV": 1.52, "work_of_separation_J_per_m2": 0.52, "shortest_distance_across_A": 2.92, "interface_dipole_eV": -1.22}, "standard_errors": {"electron_barrier_eV": 0.4, "hole_barrier_eV": 0.4, "interface_dipole_eV": 0.4}, "definitions": {"electron_barrier_eV": "The substrate's conduction edge less the Fermi level.", "hole_barrier_eV": "The Fermi level less the substrate's valence edge.", "work_of_separation_J_per_m2": "The energy to part the interface into two relaxed slabs, with the film still strained.", "shortest_distance_across_A": "The shortest distance between an atom of the substrate and one of the film.", "interface_dipole_eV": "How far joining raises the film's levels against the substrate's, from where a common vacuum level puts them.", "standard_errors": "Rough allowances for tied endings, a field in a slab, charge in r²SCAN's bands or a semimetal's gap on the k-mesh. They aren't statistical, and leave out the method's own error."}, "search": ["the learned potential PET-MAD, with D3's dispersion, relaxed 32 placings, and has a work of separation of 0.74 J/m² for this one", "InSe ends, before relaxing and in one cell of its face, in Se, In at 1.3 Å"], "other_endings": [], "bonding": "shortest distance across 2.92 Å (Na–Se, the film's atom first); contacts within 1.17 times their covalent radii and 0.7 Å of both atoms' shortest: Na–Se 15.7 per nm² at 2.92–3.30 Å", "structure": {"cell_A": [[0.0, 6.973, 0.0], [-10.064, -3.486, 0.0], [0.0, 0.0, 48.0]], "symbols": "Se In In Se Se In In Se Se In In Se Se In In Se Se In In Se Se In In Se Se In In Se Se In In Se Se In In Se Se In In Se Se In In Se Se In In Se Se In In Se Se In In Se Se In In Se Na Na Na Na Na Na Na Na Na Na Na Na Na Na Na Na Na Na Na Na Na Na Na Na", "substrate_atoms": 60, "positions_from_the_learned_potential_A": [[-8.04, 2.33, 7.15], [-6.03, 1.17, 8.42], [-6.04, 1.16, 11.22], [-8.05, 2.32, 12.49], [-6.04, 1.16, 15.61], [-8.05, 2.32, 16.88], [-8.05, 2.32, 19.67], [-6.04, 1.16, 20.94], [-8.05, 2.32, 24.07], [-6.04, 1.16, 25.32], [-5.96, 1.15, 28.17], [-8.0, 2.31, 29.51], [-4.02, 2.33, 7.15], [-2.01, 1.17, 8.42], [-2.01, 1.16, 11.22], [-4.03, 2.32, 12.49], [-2.01, 1.16, 15.61], [-4.03, 2.32, 16.88], [-4.03, 2.32, 19.67], [-2.01, 1.16, 20.94], [-4.03, 2.32, 24.07], [-2.02, 1.16, 25.31], [-1.95, 1.11, 28.15], [-3.93, 2.3, 29.58], [-6.03, -1.16, 7.15], [-4.02, 4.66, 8.42], [-4.03, 4.65, 11.22], [-6.04, -1.16, 12.49], [-4.03, 4.65, 15.61], [-6.04, -1.16, 16.88], [-6.04, -1.16, 19.67], [-4.03, 4.65, 20.94], [-6.04, -1.16, 24.07], [-4.03, 4.65, 25.31], [-4.01, 4.61, 28.14], [-5.99, -1.18, 29.6], [-10.06, -1.16, 7.15], [-8.05, -2.32, 8.42], [-8.05, -2.32, 11.22], [0.0, 2.32, 12.49], [-8.05, -2.32, 15.61], [0.0, 2.32, 16.88], [0.0, 2.32, 19.67], [-8.05, -2.32, 20.94], [0.0, 2.32, 24.07], [-8.06, -2.32, 25.31], [-7.98, -2.35, 28.14], [-10.01, -1.22, 29.56], [-2.01, 5.82, 7.15], [-10.06, 1.17, 8.42], [0.0, 4.65, 11.22], [-2.01, 5.81, 12.49], [0.0, 4.65, 15.61], [-2.01, 5.81, 16.88], [-2.01, 5.81, 19.67], [0.0, 4.65, 20.94], [-2.01, 5.81, 24.07], [-0.0, 4.65, 25.32], [-10.0, 1.13, 28.16], [-2.0, 5.75, 29.54], [-6.32, -0.28, 40.85], [-8.0, -1.44, 37.9], [-6.36, -0.28, 34.89], [-8.06, -1.39, 31.84], [-6.32, 3.21, 40.85], [-8.0, 2.04, 37.9], [-6.26, 3.23, 35.03], [-8.01, 2.05, 32.37], [-2.96, 2.04, 40.85], [-4.64, 0.88, 37.9], [-2.97, 2.1, 34.77], [-4.69, 0.53, 31.81], [-9.67, -2.6, 40.85], [-1.29, -0.28, 37.9], [-9.63, -2.58, 34.97], [-1.1, 0.26, 31.87], [-2.96, 5.53, 40.85], [-4.64, 4.37, 37.9], [-3.0, 5.59, 34.76], [-4.87, 4.06, 31.82], [-9.67, 0.88, 40.85], [-1.29, 3.2, 37.9], [-9.81, 0.86, 34.96], [-1.44, 3.69, 31.69]], "relaxed_positions_A": [[-8.04, 2.33, 7.15], [-6.03, 1.17, 8.42], [-6.04, 1.16, 11.22], [-8.05, 2.32, 12.49], [-6.04, 1.16, 15.61], [-8.05, 2.32, 16.88], [-8.05, 2.32, 19.67], [-6.04, 1.16, 20.94], [-8.05, 2.32, 24.07], [-6.04, 1.16, 25.34], [-5.88, 1.1, 28.15], [-7.95, 2.27, 29.44], [-4.02, 2.33, 7.15], [-2.01, 1.17, 8.42], [-2.01, 1.16, 11.22], [-4.03, 2.32, 12.49], [-2.01, 1.16, 15.61], [-4.03, 2.32, 16.88], [-4.03, 2.32, 19.67], [-2.01, 1.16, 20.94], [-4.03, 2.32, 24.07], [-2.02, 1.16, 25.32], [-1.89, 1.08, 28.12], [-3.86, 2.28, 29.55], [-6.03, -1.16, 7.15], [-4.02, 4.66, 8.42], [-4.03, 4.65, 11.22], [-6.04, -1.16, 12.49], [-4.03, 4.65, 15.61], [-6.04, -1.16, 16.88], [-6.04, -1.16, 19.67], [-4.03, 4.65, 20.94], [-6.04, -1.16, 24.07], [-4.03, 4.65, 25.32], [-4.02, 4.58, 28.13], [-5.96, -1.2, 29.61], [-10.06, -1.16, 7.15], [-8.05, -2.32, 8.42], [-8.05, -2.32, 11.22], [0.0, 2.32, 12.49], [-8.05, -2.32, 15.61], [0.0, 2.32, 16.88], [0.0, 2.32, 19.67], [-8.05, -2.32, 20.94], [0.0, 2.32, 24.07], [-8.06, -2.32, 25.33], [-7.92, -2.37, 28.13], [-9.97, -1.25, 29.54], [-2.01, 5.82, 7.15], [-10.06, 1.17, 8.42], [0.0, 4.65, 11.22], [-2.01, 5.81, 12.49], [0.0, 4.65, 15.61], [-2.01, 5.81, 16.88], [-2.01, 5.81, 19.67], [0.0, 4.65, 20.94], [-2.01, 5.81, 24.07], [-0.0, 4.65, 25.32], [-9.95, 1.08, 28.12], [-1.95, 5.71, 29.45], [-6.33, -0.27, 40.87], [-8.0, -1.44, 37.92], [-6.38, -0.25, 34.9], [-8.05, -1.35, 31.89], [-6.33, 3.21, 40.87], [-8.0, 2.05, 37.92], [-6.26, 3.25, 35.02], [-8.01, 2.08, 32.35], [-2.97, 2.05, 40.87], [-4.65, 0.89, 37.92], [-2.95, 2.09, 34.77], [-4.67, 0.53, 31.86], [-9.68, -2.6, 40.87], [-1.29, -0.28, 37.92], [-9.63, -2.61, 34.94], [-1.12, 0.25, 31.87], [-2.97, 5.54, 40.87], [-4.65, 4.37, 37.92], [-3.0, 5.59, 34.77], [-4.86, 4.03, 31.88], [-9.68, 0.89, 40.87], [-1.29, 3.21, 37.92], [-9.8, 0.84, 34.95], [-1.4, 3.71, 31.74]], "largest_force_eV_per_A": 0.052}, "notes_on_the_results": {"warnings": ["The Fermi level has reached r²SCAN's own conduction band, whose carriers hold it back, so the barriers are less sure. The edges are read just behind the relaxed atoms.", "A negative barrier's size isn't reliable, since the edges were corrected after the charge had settled, and the k-mesh misses the band's extremum. It means that there is little or no barrier, and that the other is about the gap."]}, "run_times": ["structure search with the learned potential PET-MAD and D3 (84 atoms): 145 s on 16 vCPUs (AMD EPYC).", "r²SCAN+rVV10 potentials and edges of a bulk crystal in our DFT code (8 atoms): 8 s on 16 vCPUs (Intel Xeon).", "HSE06 band edges of a bulk crystal in our DFT code (8 atoms): 14 s on 16 vCPUs (Intel Xeon).", "r²SCAN+rVV10 relaxation of a slab in our DFT code, 3 runs (24 to 84 atoms): 21 to 441 s each on 16 vCPUs (AMD EPYC, Intel Xeon).", "r²SCAN+rVV10 single point of a slab in our DFT code, 3 runs (24 to 84 atoms): 33 to 502 s each on 16 vCPUs (Intel Xeon)."]}